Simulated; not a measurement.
{"material": "P6₂22 NbSi₂(10-10) on P4/nmm NdSF(001)", "family": "metals on semiconductors and insulators", "design": {"substrate": "NdSF", "film": "NbSi2", "fit": 1}, "method": "One abrupt interface between two stoichiometric slabs in vacuum, at 0 K, with the film strained to the substrate. Indices are on the axes of each space group's standard setting. Each crystal was relaxed beforehand in r²SCAN+rVV10 in VASP. The learned potential PET-MAD ranked its faces and endings, and with D3 chose the arrangement, and but for magnetic metals and some other magnets set the film's thinning and inner displacements and each slab's far face, which DFT holds as they are. r²SCAN+rVV10 in our DFT code (PAW, 480 eV, dipole correction) relaxed up to 6 Å on each side of the interface, and the same atoms of each slab alone, for up to three pairs of endings. The values are those of the pair with the highest work of separation less the cost of its two cuts, which is the potential's less what the bare slabs gain in DFT. Band edges are those of the unstrained bulk crystals in HSE06, plus any spin–orbit shift from r²SCAN in VASP, lined up by the atoms' potentials in each slab's middle, and followed to the interface along any field there.", "check_against_measurements": {"summary": "The barriers were compared with published measurements on 249 pairs, whatever face was measured and with a pair's two barriers related by its measured gap, and were 0.45 eV off for electrons and 0.53 for holes (root mean square), with the largest misses on wide gaps. Their differences between two substrates under one metal beat predicting none, though for electrons only narrowly without the gaps of over 5 eV, but those between two metals on one substrate didn't: they were 0.44 eV off against 0.38, though 70% of those measured at 0.2 eV or more had the right sign. The works were compared with those of 62 pairs, mostly from liquid drops on ceramics or glass and then raised by 28% (the median by which the solid metals' calculated surface energies exceed their liquids' measured surface tensions), and were 0.76 J/m² too high on average, most of all on nitrides, SiC and diamond, and their differences were worse than predicting none (1.04 against 0.54 J/m²). The dipole is unchecked. Where two metals' barriers were calculated to differ by 0.65 eV or more, the measured difference was typically a third of that, so a ranking of metals is the calculation's, and may not hold in real contacts. The 25 electron barriers that were calculated at 0.6 eV or less, with 1.5 eV or more for holes, were 0.5 eV too low on average. About a fifth of the library was added after this comparison: most of its magnets, ordered alloys and semimetals, every crystal of over 24 atoms, and those with Pr, Nd or a noble gas. Eleven electron barriers with those metals, seven of them Cr's, were then 0.77 eV off, or 0.43 without Cr on BN, which was 2.2 eV too low. Three more were stopped unfinished.", "properties": {"electron barrier": {"bar": "missed, with an error in a change of substrate of 0.63 eV, against a bar of 0.40 and 1.31 for predicting no change", "least_change_taken_as_resolved": "0.65 eV"}, "hole barrier": {"bar": "missed, with an error in a change of substrate of 0.80 eV, against a bar of 0.40 and 1.71 for predicting no change", "least_change_taken_as_resolved": "0.8 eV"}}, "failed": {"a barrier's change between two metals on one substrate": "an error of 0.44 eV, against a bar of 0.40 and 0.38 for predicting no change", "work of separation": "an error in a change of 1.04 J/m², against a bar of 0.45 and 0.54 for predicting no change"}}, "known_limit": "Against measurements of liquid metals on crystals with a gap, this method's works of separation did worse than predicting no change. They are those of ideal, clean faces, and can be many times the measured ones, above all on diamond, SiC and nitrides.", "warnings": ["The 4f electrons of Nd are held in the core, as for a trivalent atom, by pslibrary's PAW files with an added f projector that was set by agreement with VASP.", "In real NdSF, 4f levels can lie inside this gap, which may then be narrower, and neither code has them.", "Nothing tests how far the two crystals would react in time, or whether this interface could be grown. Other faces, endings or oxygen contents can give very different values."], "caution": "Some of these results are doubtful; see the notes after them.", "substrate": {"formula": "NdSF", "space_group": "P4/nmm", "lattice_lengths_A": [3.932, 3.932, 6.899], "face": "(001)", "cells_in_the_ending": 1, "outer_planes_before_relaxing": "S, Nd at 0.9 Å, F₂ at 2.4 Å", "on_the_relaxed_bare_face": "each element's outermost atom lies at a depth of 0.0 Å for S, 0.9 Å for Nd and 2.5 Å for F", "hse06_gap_eV": 2.05, "r2scan_rvv10_gap_without_spin_orbit_coupling_eV": 1.61, "spin_orbit_coupling_included": true, "bare_ionisation_energy_eV": 6.93, "bare_electron_affinity_eV": 4.88}, "film": {"formula": "NbSi2", "space_group": "P6_222", "lattice_lengths_A": [4.785, 4.785, 6.576], "face": "(10-10)", "cells_in_the_ending": 1, "outer_planes_before_relaxing": "Nb, Si₂ at 0.7 Å, Si at 1.3 Å, Nb₂ at 2.1 Å", "on_the_relaxed_bare_face": "each element's outermost atom lies at a depth of 0.0 Å for Nb and 0.5 Å for Si", "note": "The lattice lengths are the unstrained crystal's, and the bare levels the strained film's.", "bare_work_function_eV": 3.52}, "fit": "3 cells of NbSi₂(10-10) on 6 of NdSF(001), with [1-21-3] along [100], in 92.8 Å² and 189 atoms; the film is strained by +2.0% and −3.6% in the plane and +0.5% along its normal", "values": {"electron_barrier_eV": -0.03, "hole_barrier_eV": 2.08, "work_of_separation_J_per_m2": 1.25, "shortest_distance_across_A": 2.66, "interface_dipole_eV": -1.32}, "standard_errors": {"electron_barrier_eV": 0.2, "hole_barrier_eV": 0.2, "interface_dipole_eV": 0.2}, "definitions": {"electron_barrier_eV": "The substrate's conduction edge less the Fermi level.", "hole_barrier_eV": "The Fermi level less the substrate's valence edge.", "work_of_separation_J_per_m2": "The energy to part the interface into two relaxed slabs, with the film still strained.", "shortest_distance_across_A": "The shortest distance between an atom of the substrate and one of the film.", "interface_dipole_eV": "How far joining raises the film's levels against the substrate's, from where a common vacuum level puts them.", "standard_errors": "Rough allowances for tied endings, a field in a slab, charge in r²SCAN's bands or a semimetal's gap on the k-mesh. They aren't statistical, and leave out the method's own error."}, "search": ["the learned potential PET-MAD, with D3's dispersion, relaxed 30 placings of 3 pairs of endings, and has a work of separation of 1.40 J/m² for this one", "NdSF ends, before relaxing and in one cell of its face, in S, Nd at 0.9 Å, F₂ at 2.4 Å", "NbSi₂ ends, before relaxing and in one cell of its face, in Nb, Si₂ at 0.7 Å, Si at 1.3 Å, Nb₂ at 2.1 Å", "NbSi₂ is chiral, and the search may have laid it in either hand", "the potential has no spin, and was given La in place of Nd"], "other_endings": ["in the same DFT with NbSi₂ ending in Si₂, Si at 0.7 Å, Nb₂ at 1.4 Å, Si at 2.2 Å, which ranks 0.28 J/m² behind: electron barrier −0.23 eV, hole barrier 2.29 eV, dipole −0.19 eV and work of separation 0.86 J/m², with a bare work function of 4.45 eV for NbSi₂ and Si–S nearest across (its joined cell's furthest atom, of Si, moved 0.55 Å; less sure, for charge in r²SCAN's own bands and a negative barrier)", "in the same DFT with NbSi₂ ending in Si₂, Nb at 0.7 Å, Si₂ at 1.3 Å, Si at 2.0 Å, which ranks 0.53 J/m² behind: electron barrier −0.03 eV, hole barrier 2.09 eV, dipole −0.13 eV and work of separation 0.91 J/m², with a bare work function of 4.71 eV for NbSi₂ and Si–S nearest across (its joined cell's furthest atom, of Si, moved 1.22 Å; less sure, for charge in r²SCAN's own bands, a negative barrier and a rearranged joined cell)"], "bonding": "shortest distance across 2.66 Å (Nb–S, the film's atom first); contacts within 1.17 times their covalent radii and 0.7 Å of both atoms' shortest: Nb–S 6.5 per nm² at 2.66–2.94 Å, Nb–Nd 2.2 per nm² at 3.26 Å, Si–Nd 4.3 per nm² at 3.53–3.54 Å", "structure": {"cell_A": [[7.864, 0.0, 0.0], [0.0, 11.796, 0.0], [0.0, 0.0, 46.08]], "symbols": "S Nd F F Nd S S Nd F F Nd S S Nd F F Nd S S Nd F F Nd S S Nd F F Nd S S Nd F F Nd S S Nd F F Nd S S Nd F F Nd S S Nd F F Nd S S Nd F F Nd S S Nd F F Nd S S Nd F F Nd S S Nd F F Nd S S Nd F F Nd S S Nd F F Nd S S Nd F F Nd S S Nd F F Nd S S Nd F F Nd S Si Si Si Nb Nb Si Si Si Nb Si Si Si Nb Nb Si Si Si Nb Si Si Si Nb Nb Si Si Si Nb Si Si Si Nb Nb Si Si Si Nb Si Si Si Nb Nb Si Si Si Nb Si Si Si Nb Nb Si Si Si Nb Si Si Si Nb Nb Si Si Si Nb Si Si Si Nb Nb Si Si Si Nb Si Si Si Nb Nb Si Si Si Nb", "substrate_atoms": 108, "positions_from_the_learned_potential_A": [[1.97, 11.8, 6.71], [0.01, 1.96, 7.66], [0.01, 11.79, 9.32], [1.97, 1.96, 9.32], [1.97, 11.79, 10.96], [0.0, 1.97, 11.86], [1.97, 0.0, 13.91], [0.0, 1.97, 14.76], [0.0, 0.0, 16.33], [1.97, 1.97, 16.33], [1.97, 0.0, 17.91], [0.0, 1.97, 18.76], [1.97, 0.0, 20.81], [0.0, 1.96, 21.66], [7.86, 0.04, 23.4], [1.92, 1.92, 23.35], [1.9, 11.78, 25.11], [0.0, 1.96, 26.19], [1.97, 3.93, 6.71], [0.01, 5.89, 7.66], [0.01, 3.93, 9.32], [1.97, 5.89, 9.32], [1.97, 3.93, 10.96], [0.0, 5.9, 11.86], [1.97, 3.93, 13.91], [0.0, 5.9, 14.76], [0.0, 3.93, 16.33], [1.97, 5.9, 16.33], [1.97, 3.93, 17.91], [0.0, 5.9, 18.76], [1.97, 3.93, 20.81], [0.0, 5.89, 21.67], [0.01, 3.89, 23.4], [2.0, 5.92, 23.33], [2.08, 3.91, 24.79], [0.25, 5.72, 26.03], [1.97, 7.86, 6.71], [0.01, 9.82, 7.66], [0.01, 7.86, 9.32], [1.97, 9.83, 9.32], [1.97, 7.86, 10.96], [0.0, 9.83, 11.86], [1.97, 7.86, 13.91], [0.0, 9.83, 14.76], [0.0, 7.86, 16.33], [1.97, 9.83, 16.33], [1.97, 7.86, 17.91], [0.0, 9.83, 18.76], [1.97, 7.86, 20.81], [7.86, 9.84, 21.67], [0.0, 7.86, 23.4], [1.9, 9.84, 23.43], [1.94, 7.86, 24.96], [7.62, 10.01, 26.02], [5.9, 11.8, 6.71], [3.94, 1.96, 7.66], [3.94, 11.79, 9.32], [5.9, 1.96, 9.32], [5.9, 11.79, 10.96], [3.93, 1.97, 11.86], [5.9, 0.0, 13.91], [3.93, 1.97, 14.76], [3.93, 0.0, 16.33], [5.9, 1.97, 16.33], [5.9, 0.0, 17.91], [3.93, 1.97, 18.76], [5.9, 0.0, 20.81], [3.93, 1.97, 21.67], [3.84, 11.73, 23.34], [5.95, 2.02, 23.36], [5.79, 0.02, 24.79], [3.93, 1.97, 25.78], [5.9, 3.93, 6.71], [3.94, 5.89, 7.66], [3.94, 3.93, 9.32], [5.9, 5.89, 9.32], [5.9, 3.93, 10.96], [3.93, 5.9, 11.86], [5.9, 3.93, 13.91], [3.93, 5.9, 14.76], [3.93, 3.93, 16.33], [5.9, 5.9, 16.33], [5.9, 3.93, 17.91], [3.93, 5.9, 18.76], [5.9, 3.93, 20.81], [3.96, 5.91, 21.66], [4.03, 4.0, 23.34], [5.97, 5.89, 23.43], [5.97, 3.95, 25.11], [3.97, 6.06, 25.96], [5.9, 7.86, 6.71], [3.94, 9.82, 7.66], [3.94, 7.86, 9.32], [5.9, 9.83, 9.32], [5.9, 7.86, 10.96], [3.93, 9.83, 11.86], [5.9, 7.86, 13.91], [3.93, 9.83, 14.76], [3.93, 7.86, 16.33], [5.9, 9.83, 16.33], [5.9, 7.86, 17.91], [3.93, 9.83, 18.76], [5.9, 7.86, 20.81], [3.91, 9.82, 21.66], [3.93, 7.86, 23.34], [5.87, 9.81, 23.33], [5.92, 7.87, 24.96], [3.89, 9.68, 25.97], [4.23, 0.04, 39.35], [1.03, 11.75, 39.37], [6.56, 0.0, 38.84], [5.4, 2.25, 38.17], [7.71, 9.55, 38.17], [0.0, 1.97, 37.55], [1.16, 11.56, 36.75], [4.09, 0.24, 36.75], [6.56, 0.0, 36.08], [5.49, 2.3, 35.46], [7.63, 9.5, 35.46], [5.25, 9.83, 34.8], [4.14, 0.32, 34.05], [1.11, 11.47, 34.05], [6.56, 11.79, 33.26], [7.71, 9.56, 32.63], [5.42, 2.23, 32.63], [0.0, 1.97, 31.98], [4.18, 0.32, 31.31], [1.11, 11.46, 31.32], [6.57, 11.79, 30.63], [5.42, 2.26, 29.95], [7.7, 9.52, 29.94], [0.0, 1.97, 29.16], [1.26, 11.5, 28.6], [4.34, 0.28, 28.55], [6.8, 11.75, 27.9], [6.85, 3.97, 39.35], [3.66, 3.88, 39.37], [1.32, 3.93, 38.84], [0.16, 6.18, 38.17], [2.46, 1.68, 38.17], [2.62, 5.9, 37.55], [3.78, 3.69, 36.75], [6.71, 4.18, 36.75], [1.31, 3.93, 36.08], [0.24, 6.23, 35.46], [2.39, 1.64, 35.46], [0.0, 1.97, 34.8], [6.76, 4.25, 34.05], [3.73, 3.61, 34.05], [1.31, 3.93, 33.26], [2.46, 1.7, 32.63], [0.16, 6.17, 32.63], [2.61, 5.9, 31.97], [6.77, 4.27, 31.32], [3.69, 3.61, 31.32], [1.3, 3.94, 30.63], [0.18, 6.2, 29.94], [2.45, 1.67, 29.95], [2.57, 5.91, 29.02], [3.54, 3.65, 28.55], [6.61, 4.22, 28.6], [1.08, 3.97, 27.91], [1.6, 7.91, 39.35], [6.28, 7.82, 39.37], [3.94, 7.87, 38.84], [2.78, 10.11, 38.17], [5.09, 5.62, 38.17], [5.25, 9.83, 37.55], [6.4, 7.63, 36.75], [1.46, 8.11, 36.75], [3.93, 7.86, 36.08], [2.86, 10.17, 35.46], [5.01, 5.57, 35.46], [2.63, 5.9, 34.8], [1.52, 8.18, 34.05], [6.35, 7.54, 34.05], [3.94, 7.86, 33.26], [5.07, 5.64, 32.64], [2.8, 10.09, 32.64], [5.26, 9.83, 31.97], [1.56, 8.19, 31.3], [6.31, 7.53, 31.31], [3.94, 7.86, 30.62], [2.89, 10.12, 29.95], [4.99, 5.61, 29.95], [5.3, 9.81, 29.01], [6.34, 7.55, 28.49], [1.53, 8.18, 28.49], [3.94, 7.86, 27.88]], "relaxed_positions_A": [[1.97, 11.8, 6.71], [0.01, 1.96, 7.66], [0.01, 11.79, 9.32], [1.97, 1.96, 9.32], [1.97, 11.79, 10.96], [0.0, 1.97, 11.86], [1.97, 0.0, 13.91], [0.0, 1.97, 14.76], [0.0, 0.0, 16.33], [1.97, 1.97, 16.33], [1.97, 0.0, 17.91], [0.0, 1.97, 18.76], [1.97, 0.0, 20.81], [0.0, 1.97, 21.65], [7.86, 0.03, 23.27], [1.92, 1.93, 23.23], [1.89, 11.78, 24.93], [0.0, 1.97, 25.93], [1.97, 3.93, 6.71], [0.01, 5.89, 7.66], [0.01, 3.93, 9.32], [1.97, 5.89, 9.32], [1.97, 3.93, 10.96], [0.0, 5.9, 11.86], [1.97, 3.93, 13.91], [0.0, 5.9, 14.76], [0.0, 3.93, 16.33], [1.97, 5.9, 16.33], [1.97, 3.93, 17.91], [0.0, 5.9, 18.76], [1.97, 3.93, 20.81], [0.01, 5.89, 21.67], [0.0, 3.9, 23.27], [2.0, 5.92, 23.21], [2.07, 3.92, 24.67], [0.22, 5.74, 25.83], [1.97, 7.86, 6.71], [0.01, 9.82, 7.66], [0.01, 7.86, 9.32], [1.97, 9.83, 9.32], [1.97, 7.86, 10.96], [0.0, 9.83, 11.86], [1.97, 7.86, 13.91], [0.0, 9.83, 14.76], [0.0, 7.86, 16.33], [1.97, 9.83, 16.33], [1.97, 7.86, 17.91], [0.0, 9.83, 18.76], [1.97, 7.86, 20.81], [7.86, 9.84, 21.67], [0.0, 7.86, 23.32], [1.89, 9.84, 23.3], [1.96, 7.86, 24.83], [7.64, 9.99, 25.83], [5.9, 11.8, 6.71], [3.94, 1.96, 7.66], [3.94, 11.79, 9.32], [5.9, 1.96, 9.32], [5.9, 11.79, 10.96], [3.93, 1.97, 11.86], [5.9, 0.0, 13.91], [3.93, 1.97, 14.76], [3.93, 0.0, 16.33], [5.9, 1.97, 16.33], [5.9, 0.0, 17.91], [3.93, 1.97, 18.76], [5.9, 0.0, 20.81], [3.93, 1.97, 21.69], [3.84, 11.7, 23.24], [5.95, 2.01, 23.23], [5.8, 0.01, 24.68], [3.93, 1.97, 25.55], [5.9, 3.93, 6.71], [3.94, 5.89, 7.66], [3.94, 3.93, 9.32], [5.9, 5.89, 9.32], [5.9, 3.93, 10.96], [3.93, 5.9, 11.86], [5.9, 3.93, 13.91], [3.93, 5.9, 14.76], [3.93, 3.93, 16.33], [5.9, 5.9, 16.33], [5.9, 3.93, 17.91], [3.93, 5.9, 18.76], [5.9, 3.93, 20.81], [3.96, 5.91, 21.65], [4.03, 4.02, 23.24], [5.98, 5.89, 23.3], [5.98, 3.95, 24.93], [3.97, 6.05, 25.78], [5.9, 7.86, 6.71], [3.94, 9.82, 7.66], [3.94, 7.86, 9.32], [5.9, 9.83, 9.32], [5.9, 7.86, 10.96], [3.93, 9.83, 11.86], [5.9, 7.86, 13.91], [3.93, 9.83, 14.76], [3.93, 7.86, 16.33], [5.9, 9.83, 16.33], [5.9, 7.86, 17.91], [3.93, 9.83, 18.76], [5.9, 7.86, 20.81], [3.9, 9.81, 21.66], [3.93, 7.86, 23.22], [5.87, 9.81, 23.21], [5.91, 7.87, 24.83], [3.9, 9.68, 25.78], [4.23, 0.04, 39.19], [1.03, 11.75, 39.21], [6.56, 0.0, 38.68], [5.4, 2.25, 38.01], [7.71, 9.55, 38.01], [0.0, 1.97, 37.38], [1.16, 11.56, 36.59], [4.09, 0.24, 36.59], [6.56, 0.0, 35.92], [5.49, 2.3, 35.3], [7.63, 9.5, 35.3], [5.25, 9.83, 34.64], [4.14, 0.32, 33.89], [1.11, 11.47, 33.89], [6.56, 11.8, 33.11], [7.72, 9.56, 32.45], [5.41, 2.24, 32.45], [0.0, 1.97, 31.8], [4.18, 0.32, 31.14], [1.1, 11.46, 31.13], [6.57, 11.79, 30.46], [5.42, 2.24, 29.74], [7.69, 9.53, 29.75], [0.0, 1.97, 29.02], [1.27, 11.49, 28.4], [4.33, 0.25, 28.34], [6.8, 11.75, 27.78], [6.85, 3.97, 39.19], [3.66, 3.88, 39.21], [1.32, 3.93, 38.68], [0.16, 6.18, 38.01], [2.47, 1.68, 38.01], [2.63, 5.9, 37.38], [3.78, 3.69, 36.59], [6.71, 4.18, 36.59], [1.31, 3.93, 35.92], [0.24, 6.23, 35.3], [2.39, 1.64, 35.3], [0.0, 1.97, 34.64], [6.76, 4.25, 33.89], [3.73, 3.61, 33.89], [1.31, 3.93, 33.11], [2.46, 1.69, 32.45], [0.15, 6.17, 32.45], [2.61, 5.9, 31.79], [6.77, 4.26, 31.13], [3.69, 3.61, 31.14], [1.3, 3.94, 30.46], [0.18, 6.19, 29.75], [2.45, 1.69, 29.74], [2.57, 5.91, 28.9], [3.54, 3.69, 28.34], [6.6, 4.24, 28.4], [1.07, 3.98, 27.78], [1.6, 7.91, 39.19], [6.28, 7.81, 39.21], [3.94, 7.87, 38.68], [2.78, 10.11, 38.01], [5.09, 5.62, 38.01], [5.25, 9.83, 37.38], [6.41, 7.63, 36.59], [1.46, 8.11, 36.59], [3.93, 7.86, 35.92], [2.87, 10.17, 35.3], [5.01, 5.57, 35.3], [2.63, 5.9, 34.64], [1.52, 8.18, 33.89], [6.35, 7.54, 33.89], [3.94, 7.86, 33.1], [5.07, 5.63, 32.46], [2.8, 10.1, 32.46], [5.26, 9.83, 31.79], [1.56, 8.2, 31.13], [6.31, 7.53, 31.13], [3.94, 7.86, 30.47], [2.89, 10.11, 29.76], [4.98, 5.62, 29.76], [5.3, 9.81, 28.9], [6.32, 7.58, 28.34], [1.55, 8.15, 28.34], [3.93, 7.86, 27.72]], "largest_force_eV_per_A": 0.024}, "notes_on_the_results": {"warnings": ["The Fermi level has reached r²SCAN's own conduction band, whose carriers hold it back, so the barriers are less sure. The edges are read just behind the relaxed atoms.", "A negative barrier's size isn't reliable, since the edges were corrected after the charge had settled, and the k-mesh misses the band's extremum. It means that there is little or no barrier, and that the other is about the gap."]}, "run_times": ["structure search with the learned potential PET-MAD and D3 (189 atoms): 244 s on 16 vCPUs (AMD EPYC).", "r²SCAN+rVV10 potentials and edges of a bulk crystal in our DFT code (6 atoms): 4 s on 16 vCPUs (AMD EPYC).", "HSE06 band edges of a bulk crystal in our DFT code (6 atoms): 16 s on 16 vCPUs (AMD EPYC).", "r²SCAN+rVV10 relaxation of a slab in our DFT code, 7 runs (81 to 189 atoms): 73 to 816 s each on 16 vCPUs (Intel Xeon).", "r²SCAN+rVV10 single point of a slab in our DFT code, 3 runs (189 atoms): 190 to 456 s each on 60 vCPUs (Intel Xeon).", "r²SCAN+rVV10 single point of a slab in our DFT code, 4 runs (81 to 108 atoms): 49 to 101 s each on 16 vCPUs (Intel Xeon)."]}